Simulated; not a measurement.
{"series": "Paramagnetic Y on a cation's site, where that cation's formal charge and the defect's charge add to +5, with S = 1", "what_changes": "the host or the site, and with them perhaps the atom that holds the spin", "about": "These values are gathered from the members' own records, and the series may have further members that aren't given here. A pair of members is compared in the methods that have both. The methods disagree on it if two put it in opposite orders, each by more than any stated margin, and it's otherwise too close to tell if one is within that margin. Signs are counted likewise. A percentage is null where the mean size is within the margin. Agreement between methods doesn't show that they're right.", "quantities": [{"quantity": "the isotropic hyperfine coupling of ⁸⁹Y, in MHz", "methods_and_checks": ["These are calculated by DFT in VASP, in HSE06, a dielectric-dependent PBE0, r²SCAN and PBEsol, all at HSE06's static structure, with no spin–orbit coupling. Even in the hybrids, a small isotropic part can be off by tens of per cent or more for that reason, as each record's tests on radicals show. Each cell has one k-point. For the same spin density a coupling goes as 1/S. Against measured couplings, HSE06's median error in size was 7% for nuclei other than transition-metal guests' own, which passed our check, and 39% for those, which missed it: d³ and d⁵ ions were too small, and the d⁷ and d⁸ ions of Co, Ni and Cu too large."], "members": [{"member": "Y_Ge(+1) in quartz-type GeO₂", "note": "another state is close; perhaps not the lowest state", "HSE06": 2.79, "DD-PBE0": 2.81, "r²SCAN": 3.12, "PBEsol": 3.37}, {"member": "Y_Ge(+1) in rutile GeO₂", "HSE06": 4.31, "DD-PBE0": 4.32, "r²SCAN": 3.77, "PBEsol": 2.75}, {"member": "Y_Hf(+1) in Hf₀.₅Zr₀.₅O₂ in hafnia's polar orthorhombic form, with Hf and Zr in alternate (001) planes", "note": "a small coupling of Zr is rough; perhaps not the lowest state", "HSE06": -1.25, "DD-PBE0": -1.27, "r²SCAN": -1.09, "PBEsol": -0.64}, {"member": "Y_Hf(+1) in monoclinic HfO₂", "note": "perhaps not the lowest state", "HSE06": -0.56, "DD-PBE0": -0.65, "r²SCAN": -0.63, "PBEsol": -0.48}, {"member": "Y_Hf(+1) in polar orthorhombic HfO₂", "note": "its own record has a further note; perhaps not the lowest state", "HSE06": -1.03, "DD-PBE0": -1.03, "r²SCAN": -0.8, "PBEsol": -0.4}, {"member": "Y_Si(+1) in α-quartz SiO₂", "note": "perhaps not the lowest state", "HSE06": 3.13, "DD-PBE0": 3.33, "r²SCAN": 3.39, "PBEsol": 3.23}, {"member": "Y_Si(+1) in β-Si₃N₄", "HSE06": 0.25, "DD-PBE0": 0.2, "r²SCAN": 0.15, "PBEsol": 0.42}, {"member": "Y_Sn(+1) in rutile SnO₂", "HSE06": 4.38, "DD-PBE0": 4.38, "r²SCAN": 4.3, "PBEsol": 2.92}, {"member": "Y_Ti(+1) in anatase TiO₂", "note": "perhaps not the lowest state", "HSE06": 5.09, "DD-PBE0": 4.72, "r²SCAN": 5.24, "PBEsol": 4.15}, {"member": "Y_Zr(+1) in Hf₀.₅Zr₀.₅O₂ in hafnia's polar orthorhombic form, with Hf and Zr in alternate (001) planes", "note": "a small coupling of Zr is rough; perhaps not the lowest state", "HSE06": 2.31, "DD-PBE0": 2.19, "r²SCAN": 2.24, "PBEsol": 1.53}, {"member": "Y_Zr(+1) in monoclinic ZrO₂", "note": "a small coupling of Zr is rough; perhaps not the lowest state", "HSE06": 2.57, "DD-PBE0": 2.45, "r²SCAN": 2.7, "PBEsol": 2.19}, {"member": "Y_Zr(+1) in zircon, ZrSiO₄", "note": "a small coupling of Zr is rough", "HSE06": 1.35, "DD-PBE0": 1.32, "r²SCAN": 0.68, "PBEsol": 0.46}], "agreement": {"margin": 1.0, "all methods": {"on_each_member's_sign": {"agree": 7, "disagree": 0, "too_close_to_tell": 5}, "on_each_pair's_order": {"agree": 40, "disagree": 0, "too_close_to_tell": 26}}, "DD-PBE0 against HSE06": {"on_each_member's_sign": {"agree": 10, "disagree": 0, "too_close_to_tell": 2}, "on_each_pair's_order": {"agree": 51, "disagree": 0, "too_close_to_tell": 15}, "mean_difference": -0.0475, "mean_absolute_difference_as_percent_of_the_mean_size": 3.5, "mean_absolute_difference_in_changes_between_members_as_percent_of_their_mean_size": 5.3}, "r²SCAN against HSE06": {"on_each_member's_sign": {"agree": 8, "disagree": 0, "too_close_to_tell": 4}, "on_each_pair's_order": {"agree": 47, "disagree": 0, "too_close_to_tell": 19}, "mean_difference": -0.0225, "mean_absolute_difference_as_percent_of_the_mean_size": 9.6, "mean_absolute_difference_in_changes_between_members_as_percent_of_their_mean_size": 13.2}, "PBEsol against HSE06": {"on_each_member's_sign": {"agree": 7, "disagree": 0, "too_close_to_tell": 5}, "on_each_pair's_order": {"agree": 40, "disagree": 0, "too_close_to_tell": 26}, "mean_difference": -0.32, "mean_absolute_difference_as_percent_of_the_mean_size": 28.2, "mean_absolute_difference_in_changes_between_members_as_percent_of_their_mean_size": 36.0}}}, {"quantity": "the net spin in the space that is nearer to the guest than to any other atom, in electrons", "methods_and_checks": ["These are calculated by DFT in VASP, in HSE06, a dielectric-dependent PBE0, r²SCAN and PBEsol, all at HSE06's static structure, with no spin–orbit coupling. Even in the hybrids, a small isotropic part can be off by tens of per cent or more for that reason, as each record's tests on radicals show. Each cell has one k-point. For the same spin density a coupling goes as 1/S. Against measured couplings, HSE06's median error in size was 7% for nuclei other than transition-metal guests' own, which passed our check, and 39% for those, which missed it: d³ and d⁵ ions were too small, and the d⁷ and d⁸ ions of Co, Ni and Cu too large."], "members": [{"member": "Y_Ge(+1) in quartz-type GeO₂", "note": "another state is close; perhaps not the lowest state", "HSE06": -0.008, "DD-PBE0": -0.006, "r²SCAN": -0.01, "PBEsol": -0.01}, {"member": "Y_Ge(+1) in rutile GeO₂", "HSE06": -0.01, "DD-PBE0": -0.009, "r²SCAN": -0.01, "PBEsol": -0.008}, {"member": "Y_Hf(+1) in Hf₀.₅Zr₀.₅O₂ in hafnia's polar orthorhombic form, with Hf and Zr in alternate (001) planes", "note": "a small coupling of Zr is rough; perhaps not the lowest state", "HSE06": 0.003, "DD-PBE0": 0.003, "r²SCAN": 0.002, "PBEsol": 0.003}, {"member": "Y_Hf(+1) in monoclinic HfO₂", "note": "perhaps not the lowest state", "HSE06": -0.002, "DD-PBE0": -0.002, "r²SCAN": -0.003, "PBEsol": 0.0}, {"member": "Y_Hf(+1) in polar orthorhombic HfO₂", "note": "its own record has a further note; perhaps not the lowest state", "HSE06": 0.003, "DD-PBE0": 0.003, "r²SCAN": 0.002, "PBEsol": 0.003}, {"member": "Y_Si(+1) in α-quartz SiO₂", "note": "perhaps not the lowest state", "HSE06": -0.007, "DD-PBE0": -0.006, "r²SCAN": -0.01, "PBEsol": -0.009}, {"member": "Y_Si(+1) in β-Si₃N₄", "HSE06": 0.0, "DD-PBE0": 0.0, "r²SCAN": 0.001, "PBEsol": 0.001}, {"member": "Y_Sn(+1) in rutile SnO₂", "HSE06": -0.011, "DD-PBE0": -0.011, "r²SCAN": -0.013, "PBEsol": -0.01}, {"member": "Y_Ti(+1) in anatase TiO₂", "note": "perhaps not the lowest state", "HSE06": -0.003, "DD-PBE0": -0.003, "r²SCAN": -0.004, "PBEsol": -0.002}, {"member": "Y_Zr(+1) in Hf₀.₅Zr₀.₅O₂ in hafnia's polar orthorhombic form, with Hf and Zr in alternate (001) planes", "note": "a small coupling of Zr is rough; perhaps not the lowest state", "HSE06": -0.005, "DD-PBE0": -0.005, "r²SCAN": -0.006, "PBEsol": -0.004}, {"member": "Y_Zr(+1) in monoclinic ZrO₂", "note": "a small coupling of Zr is rough; perhaps not the lowest state", "HSE06": -0.006, "DD-PBE0": -0.006, "r²SCAN": -0.007, "PBEsol": -0.005}, {"member": "Y_Zr(+1) in zircon, ZrSiO₄", "note": "a small coupling of Zr is rough", "HSE06": 0.003, "DD-PBE0": 0.003, "r²SCAN": 0.002, "PBEsol": 0.003}], "agreement": {"margin": 0.02, "all methods": {"on_each_member's_sign": {"agree": 0, "disagree": 0, "too_close_to_tell": 12}, "on_each_pair's_order": {"agree": 0, "disagree": 0, "too_close_to_tell": 66}}, "DD-PBE0 against HSE06": {"on_each_member's_sign": {"agree": 0, "disagree": 0, "too_close_to_tell": 12}, "on_each_pair's_order": {"agree": 0, "disagree": 0, "too_close_to_tell": 66}, "mean_difference": 0.000333, "mean_absolute_difference_as_percent_of_the_mean_size": null, "mean_absolute_difference_in_changes_between_members_as_percent_of_their_mean_size": null}, "r²SCAN against HSE06": {"on_each_member's_sign": {"agree": 0, "disagree": 0, "too_close_to_tell": 12}, "on_each_pair's_order": {"agree": 0, "disagree": 0, "too_close_to_tell": 66}, "mean_difference": -0.00108, "mean_absolute_difference_as_percent_of_the_mean_size": null, "mean_absolute_difference_in_changes_between_members_as_percent_of_their_mean_size": null}, "PBEsol against HSE06": {"on_each_member's_sign": {"agree": 0, "disagree": 0, "too_close_to_tell": 12}, "on_each_pair's_order": {"agree": 0, "disagree": 0, "too_close_to_tell": 66}, "mean_difference": 0.000417, "mean_absolute_difference_as_percent_of_the_mean_size": null, "mean_absolute_difference_in_changes_between_members_as_percent_of_their_mean_size": null}}}]}